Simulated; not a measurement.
{"formula": "AcSb5O12", "space_group": "R-3m", "property": "Bader charges", "method": {"name": "r²SCAN, with Bader's analysis of the density", "program": "our DFT code", "known_error": "In our tests on over 100 crystals, our DFT code's and VASP's mean charges of an element differed by 0.01 e in the median, and by about 0.3 e at most, in perchlorates, where our DFT code's match a calculation with all the electrons."}, "notes": ["Sites are numbered by element in the order of the structure's list, and are given only where an element's atoms differ by 0.05 e or more.", "A Bader charge is not an oxidation state: in a salt it's usually smaller, and in an alloy it also counts how the atoms share the space.", "Our own script averages the atoms' charges, and gives any maximum of the density on a bond between two like atoms of a non-metal or metalloid to those atoms.", "The values leave out spin–orbit coupling.", "The remaining notes are on the crystal's structure and ground state.", "The gap in r²SCAN is typically 20 to 30% too narrow, by our tests."], "structure": {"cell": {"a": 7.331, "c": 16.994}, "sites": [["Ac", "3a", 0, 0, 0], ["Sb", "6c", 0, 0, 0.3428], ["Sb", "9d", 0.5, 0, 0.5], ["O", "18h", 0.125, 0.875, 0.1357], ["O", "18h", 0.1313, 0.8687, 0.7193]], "relaxed_in": "r²SCAN", "starting_structure": "a guess, made by putting other elements into another crystal's structure, and relaxing or resizing it with learned potentials"}, "values": {"mean_charges_e": {"Ac": 2.38, "Sb": 2.68, "O": -1.31}, "charges_of_unlike_sites_e": {"Sb1": 2.03, "Sb2": 3.11}, "mean_basin_volumes_Å3": {"Ac": 19.7, "Sb": 14.5, "O": 14.3}}, "ground_state": {"method": "r²SCAN", "program": "our DFT code", "energy_above_hull_meV_per_atom": 0, "magnetic_order": "none"}, "run_times": {"this_property": ["Our DFT code, r²SCAN single point with Bader charges (18 atoms, 175 k-points): 37 s on 4 vCPUs (Intel Xeon)."]}}